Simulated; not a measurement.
{"property": "nucleation of a metal on a surface: a small cluster, flat against heaped", "metal": "Ag", "atoms": 5, "substrate": "α-cristobalite SiO₂(101) with 4.9 F per nm²", "series": ["Ag clusters on α-cristobalite SiO₂(101) with 4.9 F per nm², by the number of atoms", "Clusters of 5 atoms on α-cristobalite SiO₂(101) with 4.9 F per nm², by the metal", "Clusters of 5 Ag atoms, by the substrate"], "slab": "The slab was cut from the bulk crystal, with two sheets of tetrahedra. Its lowest layers are held at the bulk's places, and their cut bonds are capped with H. Its top was annealed with the learned potential PET-MAD-S 1.6, and r²SCAN+rVV10 then chose among several forms. Its cell has 104 atoms.", "method": "Plane-wave PAW DFT, with a dipole correction, a 2×2 k-mesh and 0.03 eV of Gaussian smearing, from which the energies are extrapolated to none. r²SCAN+rVV10 (cutoff 570 eV) chose the structures. PBEsol (510 eV) and rev-vdW-DF2 (510 eV) relaxed those again wherever they give a value, with no wider search. All are on r²SCAN+rVV10's lattice. In the DFT code each final energy had a search for lower electronic states with collinear spins, which doesn't try every magnetic order. There is no spin–orbit, zero-point or thermal term, and no vibrations were calculated. The free atom is in each method's lowest state, which needn't be the real atom's.", "search": "The learned potentials PET-MAD-S v1.6.0 and PET-OMat-S v1.0.0 (with D3) and a third one relaxed 470 random, grown and altered starts, and any that split or came within 4.3 Å of its periodic image was dropped. r²SCAN+rVV10 at 450 eV on a 1×1 k-mesh shifted off Γ began to relax 19 of their low structures, and went on with 8, of which 4 had the full settings. A potential also chose some of the relaxations' steps, but every structure here ends on DFT's own forces (at most 0.06 eV/Å, or 0.08 in the other relaxed methods).", "definitions": "A cluster is heaped if an atom sits on top of others, or stands over 1.2 Å above one and clearly further from the slab, so an upright one counts. Any other is called flat, and can be tilted, puckered or even three-dimensional. Either may be a saddle. One under which a bond of the slab has parted counts apart, as reacted. Reactions, alloying and defects weren't searched for. But for their difference, the energies are of the lower of flat and heaped, and a positive binding is a gain.", "known_errors": "This method missed our own marks against measurements. In r²SCAN+rVV10, dimers' binding on metals had a median error of 47% (0.09 eV; always guessing the measured median gives 34%), too strong in 6 of 14, with the right sign in 10 of 11 changes over 0.1 eV. Lone atoms' binding, nearly all on metals, had a median error of 26% (0.53 eV; always guessing the measured median gives 15%), too strong in 21 of 26, with the right sign in 48 of 62 changes over 0.1 eV. Whether the flat cluster of six is the lower gave the observed wetting in 50 of 59 pairs, and wrongly said 'wets' in 9 and 'does not wet' in 0, while guessing that metals alone are wetted gets 50. No nitride, silica or passivated face was among these. A search of twice the effort from another seed, on 25 random pairs of this sort, ended over 0.1 eV lower for 8 of 129 structures and as much higher for 1 (by at most 1.2 eV, or 11% of that one's binding against free atoms). It found 6 forms that the first hadn't, and missed 3. With a denser mesh (and a metal one layer thicker) or a wider sheet, the binding per atom of 12 clusters of four against free atoms moved by at most 0.09 eV (2%). Heaped less flat moved by at most 0.11 eV (10% of its mean size), but for one case whose new search missed the lowest heap, by 2.0 eV.", "doubts": ["Some of these results are doubtful; see the notes after them."], "energies_eV": {"heaped less flat, for the whole cluster (positive if flat is lower)": {"r²SCAN+rVV10": 0.05, "PBEsol": -0.02, "rev-vdW-DF2": 0.05}, "binding per atom, against lone adatoms": {"r²SCAN+rVV10": 1.3, "PBEsol": 1.44, "rev-vdW-DF2": 1.22}, "binding of the last atom, against a lone adatom": {"r²SCAN+rVV10": 1.68, "PBEsol": 1.82, "rev-vdW-DF2": 1.56}, "energy per atom over the bulk metal": {"r²SCAN+rVV10": 1.63, "PBEsol": 1.6, "rev-vdW-DF2": 1.4}, "binding per atom, against free atoms": {"r²SCAN+rVV10": 1.54, "PBEsol": 1.49, "rev-vdW-DF2": 1.37}, "binding against two clusters, of 3 and 2 atoms": {"r²SCAN+rVV10": 1.98, "PBEsol": 2.1, "rev-vdW-DF2": 1.77}}, "agreement_on_the_sign": {"heaped less flat, for the whole cluster (positive if flat is lower)": "too close to tell, as a value is within 0.05 eV of zero", "binding per atom, against lone adatoms": "all 3 methods agree"}, "structures_in_r²SCAN+rVV10": {"surface_cell_ang": [[12.86, 0.0], [-2.05, 12.69]], "flat": {"shape": "planar", "raised_atoms": 0, "distances_between_neighbours_ang": [2.67, 2.67, 2.67, 2.67, 2.69, 2.69, 2.71], "each_atom's_nearest_in_the_slab_ang": ["F 2.78", "F 2.77", "F 3.27", "F 3.35", "F 2.80, O 3.21"], "heights_over_the_clean_slab's_highest_atom_but_H_ang": [1.63, 1.65, 1.56, 1.36, 1.79], "largest_move_of_a_slab_atom_but_H_ang": 0.15, "bader_charge_e": 0.15, "atoms'_Hirshfeld_moments_muB": [0.2, 0.2, 0.1, 0.1, 0.1], "moment_of_the_cell_muB": 1.0, "highest_filled_and_lowest_empty_level_on_the_mesh_from_the_vacuum_eV": [-4.26, -3.66], "binding_within_the_cluster_lifted_off_and_frozen_eV": 6.96, "binding_of_that_frozen_cluster_to_the_slab_eV": 0.75, "distance_to_its_periodic_image_ang": 8.3, "atoms_from_its_middle_ang": ["Ag -0.11 1.94 0.03", "Ag 1.94 0.17 0.05", "Ag 1.39 -2.44 -0.04", "Ag -2.61 1.02 -0.24", "Ag -0.61 -0.69 0.19"], "nearest_slab_atoms_ang": ["F 3.68 0.51 -2.08", "F -0.17 3.74 -2.10", "F -2.00 -2.25 -1.67", "O -0.47 -0.62 -3.01", "F 1.76 -5.29 -1.59", "F -5.67 1.05 -1.59"]}, "heaped": {"shape": "planar", "raised_atoms": 2, "distances_between_neighbours_ang": [2.63, 2.64, 2.66, 2.67, 2.7, 2.71, 2.71], "each_atom's_nearest_in_the_slab_ang": ["F 2.78", "F 4.63", "F 3.06, O 3.28", "F 3.38", "F 2.72"], "heights_over_the_clean_slab's_highest_atom_but_H_ang": [1.45, 3.1, 1.29, 2.89, 1.11], "largest_move_of_a_slab_atom_but_H_ang": 0.16, "bader_charge_e": 0.14, "atoms'_Hirshfeld_moments_muB": [0.1, 0.3, 0.2, 0.3, 0.1], "moment_of_the_cell_muB": 1.0, "highest_filled_and_lowest_empty_level_on_the_mesh_from_the_vacuum_eV": [-4.28, -3.65], "binding_within_the_cluster_lifted_off_and_frozen_eV": 6.98, "binding_of_that_frozen_cluster_to_the_slab_eV": 0.68, "distance_to_its_periodic_image_ang": 7.6, "atoms_from_its_middle_ang": ["Ag 2.60 0.91 -0.52", "Ag 1.38 -0.79 1.13", "Ag -0.03 0.65 -0.68", "Ag -1.30 -1.12 0.92", "Ag -2.64 0.34 -0.86"], "nearest_slab_atoms_ang": ["F -5.12 0.42 -1.97", "F 4.29 -0.14 -2.46", "F 0.41 3.10 -2.46", "O -3.64 1.97 -3.37", "O 0.12 -1.22 -3.36", "F 4.02 3.54 -1.98", "F -1.37 -2.83 -1.99", "O -2.50 -1.34 -3.80"]}}, "lone_adatom": {"binding_against_the_free_atom_eV": {"r²SCAN+rVV10": 0.24, "PBEsol": 0.05, "rev-vdW-DF2": 0.15}, "in_r²SCAN+rVV10": {"each_atom's_nearest_in_the_slab_ang": ["O 3.20, F 3.37, O 3.38, O 3.39, O 3.48, F 3.50"], "heights_over_the_clean_slab's_highest_atom_but_H_ang": [0.77], "largest_move_of_a_slab_atom_but_H_ang": 0.02, "bader_charge_e": 0.07, "atoms'_Hirshfeld_moments_muB": [0.8], "moment_of_the_cell_muB": 1.0, "highest_filled_and_lowest_empty_level_on_the_mesh_from_the_vacuum_eV": [-5.0, -3.79]}}, "free_atom's_unpaired_electrons": {"r²SCAN+rVV10": 1.0, "PBEsol": 1.0, "rev-vdW-DF2": 1.0, "HSE06+D3(BJ)": 1.0}, "bulk_metal_cohesive_energy_eV": {"r²SCAN+rVV10": 3.17, "PBEsol": 3.09, "rev-vdW-DF2": 2.77}, "clean_slab_in_r²SCAN+rVV10": {"band_edges_from_the_vacuum_on_a_2x2_mesh_through_Gamma_eV": [-9.39, -2.32]}, "other_runs": "Those of the lone adatom, the clean slab and the other references are in this pair's record of two atoms, and each smaller cluster's in its own.", "notes_on_the_results": {"doubts": ["The program questioned the state or energy of the flat cluster in r²SCAN+rVV10 (unconfirmed_state), the flat cluster in PBEsol (unconfirmed_state) and the flat cluster in rev-vdW-DF2 (unconfirmed_state)."]}, "run_times": ["relaxations with a learned potential, and not DFT, 5 runs (109 atoms): 1 to 28 s each on one shared H100.", "search for a cluster's structures on the learned potential PET-MAD-S v1.6.0 (109 atoms): 758 s on 8 vCPUs (AMD EPYC).", "search for a cluster's structures on the learned potential PET-OMat-S v1.0.0 (109 atoms): 633 s on 8 vCPUs (AMD EPYC).", "r²SCAN+rVV10 points of a first look at a cluster, in the DFT code, 8 runs (109 atoms): 102 to 360 s each on 8 vCPUs (AMD EPYC, AMD EPYC 9755, Intel Xeon).", "r²SCAN+rVV10 points of a first look at a cluster (first steps chosen on PET-OMat-S v1.0.0, corrected to them), in the DFT code, 6 runs (109 atoms): 140 to 285 s each on 8 vCPUs (AMD EPYC, AMD EPYC 9755, Intel Xeon).", "r²SCAN+rVV10 points of a first look at a cluster (first steps chosen on PET-MAD-S v1.6.0, corrected to them), in the DFT code, 5 runs (109 atoms): 196 to 559 s each on 8 vCPUs (AMD EPYC 9755, Intel Xeon).", "r²SCAN+rVV10 points that relax a cluster, in the DFT code, 4 runs (109 atoms): 244 to 679 s each on 8 vCPUs (AMD EPYC 9755, Intel Xeon).", "r²SCAN+rVV10 points that relax a cluster (first steps chosen on PET-MAD-S v1.6.0, corrected to them), in the DFT code, 4 runs (109 atoms): 188 to 1,069 s each on 8 vCPUs (Intel Xeon).", "r²SCAN+rVV10 points that relax a cluster, with the search for lower states, in the DFT code, 2 runs (109 atoms): 610 to 1,097 s each on 16 vCPUs (Intel Xeon 6975P-C, Intel Xeon Platinum 8259CL).", "r²SCAN+rVV10 points that relax a cluster, with the search for lower states (first steps chosen on PET-MAD-S v1.6.0, corrected to them), in the DFT code, 2 runs (109 atoms): 290 to 455 s each on 16 vCPUs (AMD EPYC).", "PBEsol points that relax a cluster, with the search for lower states, in the DFT code, 2 runs (109 atoms): 280 to 414 s each on 16 vCPUs (AMD EPYC, Intel Xeon).", "rev-vdW-DF2 points that relax a cluster, with the search for lower states, in the DFT code, 2 runs (109 atoms): 432 to 667 s each on 16 vCPUs (Intel Xeon, Intel Xeon 6975P-C).", "r²SCAN+rVV10 single points of a cluster lifted off its slab, with the search for lower states, in the DFT code, 2 runs (5 atoms): 168 to 600 s each on 8 vCPUs (AMD EPYC, Intel Xeon)."]}